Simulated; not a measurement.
{"series": "Wet etching by H₃O⁺ (hydrolysis), with 3 further water molecules: Si–NH₂, with NH₂ or F on the centre", "what_changes": "the number of F groups on the centre", "about": "These values are gathered from the members' own records, and the series may have further members that aren't given here. A pair of members is compared in the methods that have both. The methods disagree on it if two put it in opposite orders, each by more than any stated margin, and it's otherwise too close to tell if one is within that margin. Signs are counted likewise. A percentage is null where the mean size is within the margin. Agreement between methods doesn't show that they're right.", "quantities": [{"quantity": "the free-energy barrier at 25 °C, in kJ/mol, as the largest rise from the separate reactants, their complex or an intermediate", "methods_and_checks": ["Each cluster is a free molecule, whose name gives the bond that breaks after a dash, or as atoms 1 and 2 of its SMILES, and one step's rate isn't a film's etch rate. The functionals' values are def2-TZVPD single points by PySCF 2.15.1, in SMD water unless another continuum is named, on B3LYP-D4's structures, which a learned potential proposed, and with B3LYP-D4's vibrations. Any CCSD(T) is Psi4 1.11's DLPNO, with MP2's correction to the basis limit and ωB97M-V's solvation. The separate reactants are the cluster alone, and the etchant with its waters, each at 1 mol/L but for water, which is pure. Every method's barrier is along the path whose top is the lowest found by ωB97M-V, though it may start from a minimum beside that path, and every method's highest free energy is on that same path, which needn't be the lowest by the other methods. These calculations missed their check against measurements. ωB97M-V's barriers are 13 kJ/mol (17%) off on average for molecules in water, and order 49 of 53 clearly different pairs rightly, but its differences are about as far off as the measured ones are large. Against films' etch rates it's 27 kJ/mol (30%) off for Si, Ge and their compounds, and 44 (54%) too low for metals' oxides. It orders only 24 of 35 clear pairs of films rightly, and wrongly makes nitride faster than silica in dilute HF, and Ge slower than Si in H₂O₂.", "Water's own path also runs in such a bath, so a barrier above water's doesn't mean that this etchant slows the step.", {"for": ["SiF₃–NH₂"], "about": "H₃O⁺ has to stay beside the bond, and one of its own few waters attacks, so its barrier is probably higher than in a bath. "}], "members": [{"member": "Si(NH₂)₃–NH₂", "note": "Associative.", "ωB97M-V": 38.9, "PBE0-D3(BJ)": 39.9, "r²SCAN-D4": 41.2, "LC-ωPBE-D3(BJ)": 44.8, "CCSD(T)": 43.3, "ωB97M-V in C-PCM": 35.1}, {"member": "Si(NH₂)₂F–NH₂", "note": "Associative. Its record lists a doubt.", "ωB97M-V": 43.6, "PBE0-D3(BJ)": 45.8, "r²SCAN-D4": 42.4, "LC-ωPBE-D3(BJ)": 42.9, "CCSD(T)": 52.9, "ωB97M-V in C-PCM": 50.9}, {"member": "Si(NH₂)F₂–NH₂", "note": "Associative. Its record lists a doubt.", "ωB97M-V": 58.5, "PBE0-D3(BJ)": 59.8, "r²SCAN-D4": 57.0, "LC-ωPBE-D3(BJ)": 64.7, "CCSD(T)": 61.5, "ωB97M-V in C-PCM": 67.5}, {"member": "SiF₃–NH₂", "note": "Associative. Its record lists a doubt.", "ωB97M-V": 59.8, "PBE0-D3(BJ)": 55.8, "r²SCAN-D4": 57.5, "LC-ωPBE-D3(BJ)": 66.2}]}, {"quantity": "the path's highest free energy above the separate reactants at 25 °C, in kJ/mol", "methods_and_checks": ["Each cluster is a free molecule, whose name gives the bond that breaks after a dash, or as atoms 1 and 2 of its SMILES, and one step's rate isn't a film's etch rate. The functionals' values are def2-TZVPD single points by PySCF 2.15.1, in SMD water unless another continuum is named, on B3LYP-D4's structures, which a learned potential proposed, and with B3LYP-D4's vibrations. Any CCSD(T) is Psi4 1.11's DLPNO, with MP2's correction to the basis limit and ωB97M-V's solvation. The separate reactants are the cluster alone, and the etchant with its waters, each at 1 mol/L but for water, which is pure. Every method's barrier is along the path whose top is the lowest found by ωB97M-V, though it may start from a minimum beside that path, and every method's highest free energy is on that same path, which needn't be the lowest by the other methods. These calculations missed their check against measurements. ωB97M-V's barriers are 13 kJ/mol (17%) off on average for molecules in water, and order 49 of 53 clearly different pairs rightly, but its differences are about as far off as the measured ones are large. Against films' etch rates it's 27 kJ/mol (30%) off for Si, Ge and their compounds, and 44 (54%) too low for metals' oxides. It orders only 24 of 35 clear pairs of films rightly, and wrongly makes nitride faster than silica in dilute HF, and Ge slower than Si in H₂O₂.", "Water's own path also runs in such a bath, so a barrier above water's doesn't mean that this etchant slows the step.", {"for": ["SiF₃–NH₂"], "about": "H₃O⁺ has to stay beside the bond, and one of its own few waters attacks, so its barrier is probably higher than in a bath. "}], "members": [{"member": "Si(NH₂)₃–NH₂", "ωB97M-V": -3.5, "PBE0-D3(BJ)": -6.1, "r²SCAN-D4": -6.4, "LC-ωPBE-D3(BJ)": -3.6, "CCSD(T)": 1.3, "ωB97M-V in C-PCM": -5.2}, {"member": "Si(NH₂)₂F–NH₂", "ωB97M-V": 6.5, "PBE0-D3(BJ)": 4.0, "r²SCAN-D4": 3.4, "LC-ωPBE-D3(BJ)": 8.7, "CCSD(T)": 7.3, "ωB97M-V in C-PCM": 1.4}, {"member": "Si(NH₂)F₂–NH₂", "ωB97M-V": 31.8, "PBE0-D3(BJ)": 25.4, "r²SCAN-D4": 25.6, "LC-ωPBE-D3(BJ)": 32.7, "CCSD(T)": 31.1, "ωB97M-V in C-PCM": 25.9}, {"member": "SiF₃–NH₂", "ωB97M-V": 54.3, "PBE0-D3(BJ)": 55.8, "r²SCAN-D4": 49.5, "LC-ωPBE-D3(BJ)": 57.3}]}]}